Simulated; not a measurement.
{"formula": "LaPt2In2", "space_group": "P2_1/m", "property": "Bader charges", "method": {"name": "r²SCAN, with Bader's analysis of the density", "program": "our DFT code", "known_error": "In our tests on over 100 crystals, our DFT code's and VASP's mean charges of an element differed by 0.01 e in the median, and by about 0.3 e at most, in perchlorates, where our DFT code's match a calculation with all the electrons."}, "notes": ["Sites are numbered by element in the order of the structure's list, and are given only where an element's atoms differ by 0.05 e or more.", "A Bader charge is not an oxidation state: in a salt it's usually smaller, and in an alloy it also counts how the atoms share the space.", "Our own script averages the atoms' charges, and gives any maximum of the density on a bond between two like atoms of a non-metal or metalloid to those atoms.", "Electrons between the atoms, as in an electride, count as an atom's unless the density has a maximum there.", "The values leave out spin–orbit coupling."], "values": {"mean_charges_e": {"La": 1.57, "Pt": -1.22, "In": 0.44}, "charges_of_unlike_sites_e": {"La1": 1.6, "La2": 1.55, "Pt1": -0.95, "Pt2": -1.23, "Pt3": -1.18, "Pt4": -1.52, "In1": 0.37, "In2": 0.47, "In3": 0.59, "In4": 0.32}, "mean_basin_volumes_Å3": {"La": 20.9, "Pt": 24.4, "In": 19.1}}, "structure": {"cell": {"a": 10.369, "b": 4.521, "c": 10.361, "beta": 117.34}, "sites": [["La", "2e", 0.045, 0.25, 0.2912], ["La", "2e", 0.4029, 0.25, 0.209], ["Pt", "2e", 0.0749, 0.25, 0.6], ["Pt", "2e", 0.158, 0.25, 0.9233], ["Pt", "2e", 0.3744, 0.25, 0.7976], ["Pt", "2e", 0.7022, 0.25, 0.6294], ["In", "2e", 0.4044, 0.25, 0.5401], ["In", "2e", 0.6464, 0.25, 0.0557], ["In", "2e", 0.774, 0.25, 0.4005], ["In", "2e", 0.8809, 0.25, 0.923]], "relaxed_in": "r²SCAN", "starting_structure": "a guess, made by putting other elements into another crystal's structure, and relaxing or resizing it with learned potentials"}, "ground_state": {"method": "r²SCAN", "program": "our DFT code", "energy_above_hull_meV_per_atom": 0, "magnetic_order": "none"}, "run_times": {"this_property": ["Our DFT code, r²SCAN single point with Bader charges (20 atoms, 210 k-points): 1.7 min on 16 vCPUs (Intel Xeon)."]}}